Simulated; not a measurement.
{"formula": "Ta2Rh5Pt", "space_group": "Pbam", "property": "electric field gradients and quadrupole couplings", "method": {"name": "r²SCAN", "program": "dft", "known_error": "These runs use's own PAW data, which differ from the ground state's."}, "notes": ["The gradients are for atoms at rest. Vzz is the tensor's principal value of largest size. A site's number counts its element's sites in the structure's order.", "Spin–orbit coupling is left out, which can move the gradients at and beside Ta and Pt. In our tests it moved some heavy elements' by next to nothing, and Bi's in Bi₂Se₃ by over half.", "We haven't compared a gradient at Pt with measurement, so the known error doesn't cover it."], "caution": "Some of these results are doubtful; see the notes after them.", "structure": {"cell": {"a": 5.475, "b": 10.954, "c": 3.894}, "sites": [["Ta", "4g", 0.2414, 0.1279, 0], ["Rh", "2b", 0, 0, 0.5], ["Rh", "4g", 0.2485, 0.3742, 0], ["Rh", "4h", 0.0042, 0.7505, 0.5], ["Pt", "2d", 0, 0.5, 0.5]], "relaxed_in": "r²SCAN", "starting_structure": "a guess, made by putting other elements into another crystal's structure, and relaxing or resizing it with learned potentials"}, "values": {"sites": {"Ta": {"Vzz_1e21_V_per_m2": null}, "Rh1": {"Vzz_1e21_V_per_m2": -3.12, "asymmetry": 0.11}, "Rh2": {"Vzz_1e21_V_per_m2": -3.15, "asymmetry": 0.08}, "Rh3": {"Vzz_1e21_V_per_m2": -3.17, "asymmetry": 0.18}, "Pt": {"Vzz_1e21_V_per_m2": -5.25, "asymmetry": 0.13, "Vzz_axis": "at 45° to its shortest bond (to Rh)"}}}, "ground_state": {"method": "r²SCAN", "program": "dft", "energy_above_hull_meV_per_atom": 0, "magnetic_order": "none"}, "notes_on_the_results": {"notes": ["In 10²¹ V/m², Vzz comes out as +0.67 (asymmetry 0.33) at Ta. That isn't given as a value, since it changes much with the k-points.", "Among the atoms of Pt, Vzz lies along 2 different directions.", "By Löwdin's projections in the DFT code, Pt's d orbitals hold 8.83 electrons, and dxy + dx²−y² − (dxz + dyz)/2 − dz² is −0.01, with z along the axis of Vzz. These counts move charge from anions to cations, so they compare only between sites with like neighbours, and to about 0.03 electron. A positive imbalance makes Vzz more positive, but uneven p orbitals, which aren't counted, often outweigh it.", "The gradient at Pt is what is left of large parts that cancel.", "At Rh1, Rh2 and Rh3, a coarser mesh of k-points may change the gradient by up to a quarter, or by 0.04 × 10²¹ V/m² where it is small."]}, "run_times": {"this_property": ["r²SCAN single point with electric field gradients (16 atoms, 800 k-points): 93 s on 4 vCPUs (Intel Xeon).", "r²SCAN single point with electric field gradients on a coarser k-mesh as a check (16 atoms, 378 k-points): 3.9 min on 4 vCPUs (Intel Xeon).", "r²SCAN single point (16 atoms, 378 k-points): 15 s on 16 vCPUs (AMD EPYC).", "Together these used 26 vCPU-minutes."]}}